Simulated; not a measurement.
{"series": "Selective deposition: HfCp₂Cl₂ [dichlorobis(cyclopentadienyl)hafnium] on a layer of each inhibitor on amorphous SiO₂ with 4.1 OH per nm²", "what_changes": "the inhibitor", "about": "These values are gathered from the members' own records, and the series may have further members that aren't given here. A pair of members is compared in the methods that have both. The methods disagree on it if two put it in opposite orders, each by more than any stated margin, and it's otherwise too close to tell if one is within that margin. Signs are counted likewise. A percentage is null where the mean size is within the margin. Agreement between methods doesn't show that they're right.", "quantities": [{"quantity": "the whole precursor's adsorption energy on the full layer, in eV", "methods_and_checks": ["Plane-wave PAW DFT on slabs in the DFT code. Learned potentials proposed the structures, r²SCAN+rVV10 converged them, and any other method is a single point on those. Energies have no zero-point terms. Each member has the fastest of its searched reactions, by transition-state theory at 250 °C and 10 Pa, so the sort can change along the series. A product can fall back until its by-product leaves, or until a further step uses it up, which is assumed to take a second. An H atom that splits off an arriving molecule on a metal is assumed not to return. The layer is one packing in a small periodic cell, on an ideal slab, and a missing molecule repeats in every cell. A real layer has a range of gaps, and boundaries and dirt, and can spread aside to make room. A co-reactant can also change it, as by hydrolysing a silane's remaining ligands. So these numbers don't say whether a real film grows. No barrier in a layer has been checked against a measurement. Forty cases on layers were searched again, from another seed and with twice the effort. In r²SCAN+rVV10, 76 bound states moved by 0.06 eV on average (5% of the binding), and three were lower by 0.2 to 0.9 eV. 126 reactions' tops moved by 0.15 eV (13% of their mean distance from the gas's level): 12 were lower by 0.2 to 1.3 eV, and 14 higher by 0.2 to 1.0. So the fastest rate at 250 °C moved over a hundredfold on 17 of 75 faces. Both searches share their potentials and their rules for sites, and can miss the same path. These are calculated steps on ideal slabs, and no forecast of whether or where a film grows, even where the methods agree. A rule that we built on such steps called 22 of 50 published cases of selective deposition rightly (44%), where always saying “no selectivity” gets 25."], "members": [{"member": "AcOH [acetic acid]", "r²SCAN+rVV10": -0.94, "rev-vdW-DF2": -0.84, "optB88-vdW": -1.17, "HSE06-D3(BJ)": -1.02, "ωB97M-V": -1.05}, {"member": "SiMe₂(NMe₂)₂ [bis(dimethylamino)dimethylsilane]", "r²SCAN+rVV10": -0.86, "rev-vdW-DF2": -0.81, "optB88-vdW": -1.16, "HSE06-D3(BJ)": -0.96, "ωB97M-V": -0.99}, {"member": "SiMe₃(NMe₂) [(dimethylamino)trimethylsilane]", "r²SCAN+rVV10": -0.63, "rev-vdW-DF2": -0.55, "optB88-vdW": -0.85, "HSE06-D3(BJ)": -0.73, "ωB97M-V": -0.76}], "agreement": {"margin": 0.1, "all methods": {"on_each_member's_sign": {"agree": 3, "disagree": 0}, "on_each_pair's_order": {"agree": 2, "disagree": 0, "too_close_to_tell": 1}}, "rev-vdW-DF2 against r²SCAN+rVV10": {"on_each_member's_sign": {"agree": 3, "disagree": 0}, "on_each_pair's_order": {"agree": 2, "disagree": 0, "too_close_to_tell": 1}, "mean_difference": 0.0767, "mean_absolute_difference_as_percent_of_the_mean_size": 9.5, "mean_absolute_difference_in_changes_between_members_as_percent_of_their_mean_size": 16.1}, "optB88-vdW against r²SCAN+rVV10": {"on_each_member's_sign": {"agree": 3, "disagree": 0}, "on_each_pair's_order": {"agree": 2, "disagree": 0, "too_close_to_tell": 1}, "mean_difference": -0.25, "mean_absolute_difference_as_percent_of_the_mean_size": 30.9, "mean_absolute_difference_in_changes_between_members_as_percent_of_their_mean_size": 25.8}, "HSE06-D3(BJ) against r²SCAN+rVV10": {"on_each_member's_sign": {"agree": 3, "disagree": 0}, "on_each_pair's_order": {"agree": 2, "disagree": 0, "too_close_to_tell": 1}, "mean_difference": -0.0933, "mean_absolute_difference_as_percent_of_the_mean_size": 11.5, "mean_absolute_difference_in_changes_between_members_as_percent_of_their_mean_size": 6.5}, "ωB97M-V against r²SCAN+rVV10": {"on_each_member's_sign": {"agree": 3, "disagree": 0}, "on_each_pair's_order": {"agree": 2, "disagree": 0, "too_close_to_tell": 1}, "mean_difference": -0.123, "mean_absolute_difference_as_percent_of_the_mean_size": 15.2, "mean_absolute_difference_in_changes_between_members_as_percent_of_their_mean_size": 6.5}}}, {"quantity": "the energy of the fastest reaction's top on the full layer, from the reactants, in eV", "methods_and_checks": ["Plane-wave PAW DFT on slabs in the DFT code. Learned potentials proposed the structures, r²SCAN+rVV10 converged them, and any other method is a single point on those. Energies have no zero-point terms. Each member has the fastest of its searched reactions, by transition-state theory at 250 °C and 10 Pa, so the sort can change along the series. A product can fall back until its by-product leaves, or until a further step uses it up, which is assumed to take a second. An H atom that splits off an arriving molecule on a metal is assumed not to return. The layer is one packing in a small periodic cell, on an ideal slab, and a missing molecule repeats in every cell. A real layer has a range of gaps, and boundaries and dirt, and can spread aside to make room. A co-reactant can also change it, as by hydrolysing a silane's remaining ligands. So these numbers don't say whether a real film grows. No barrier in a layer has been checked against a measurement. Forty cases on layers were searched again, from another seed and with twice the effort. In r²SCAN+rVV10, 76 bound states moved by 0.06 eV on average (5% of the binding), and three were lower by 0.2 to 0.9 eV. 126 reactions' tops moved by 0.15 eV (13% of their mean distance from the gas's level): 12 were lower by 0.2 to 1.3 eV, and 14 higher by 0.2 to 1.0. So the fastest rate at 250 °C moved over a hundredfold on 17 of 75 faces. Both searches share their potentials and their rules for sites, and can miss the same path. These are calculated steps on ideal slabs, and no forecast of whether or where a film grows, even where the methods agree. A rule that we built on such steps called 22 of 50 published cases of selective deposition rightly (44%), where always saying “no selectivity” gets 25."], "members": [{"member": "AcOH [acetic acid]", "note": "[C₂H₃O₂]* + HfCp₂Cl₂ → Cl* + [C₂H₃O₂]Hf(C₅H₅)₂Cl, where the inhibitor's group is in square brackets. Its top is a constrained structure, and no saddle.", "r²SCAN+rVV10": 1.37, "rev-vdW-DF2": 1.44, "optB88-vdW": 1.04, "HSE06-D3(BJ)": 1.38, "ωB97M-V": 1.32}, {"member": "SiMe₂(NMe₂)₂ [bis(dimethylamino)dimethylsilane]", "note": "O–H* + HfCp₂Cl₂ → O–Hf(C₅H₅)₂Cl* + HCl.", "r²SCAN+rVV10": 0.83, "rev-vdW-DF2": 1.07, "optB88-vdW": 0.67, "HSE06-D3(BJ)": 0.95, "ωB97M-V": 0.58}, {"member": "SiMe₃(NMe₂) [(dimethylamino)trimethylsilane]", "note": "O–[C₃H₉Si]* + HfCp₂Cl₂ → O–Hf(C₅H₅)₂Cl* + [C₃H₉Si]Cl, where the inhibitor's group is in square brackets.", "r²SCAN+rVV10": 2.14, "rev-vdW-DF2": 2.29, "optB88-vdW": 1.87, "HSE06-D3(BJ)": 2.19, "ωB97M-V": 1.78}], "agreement": {"margin": 0.1, "all methods": {"on_each_member's_sign": {"agree": 3, "disagree": 0}, "on_each_pair's_order": {"agree": 3, "disagree": 0}}, "rev-vdW-DF2 against r²SCAN+rVV10": {"on_each_member's_sign": {"agree": 3, "disagree": 0}, "on_each_pair's_order": {"agree": 3, "disagree": 0}, "mean_difference": 0.153, "mean_absolute_difference_as_percent_of_the_mean_size": 10.6, "mean_absolute_difference_in_changes_between_members_as_percent_of_their_mean_size": 13.0}, "optB88-vdW against r²SCAN+rVV10": {"on_each_member's_sign": {"agree": 3, "disagree": 0}, "on_each_pair's_order": {"agree": 3, "disagree": 0}, "mean_difference": -0.253, "mean_absolute_difference_as_percent_of_the_mean_size": 17.5, "mean_absolute_difference_in_changes_between_members_as_percent_of_their_mean_size": 13.0}, "HSE06-D3(BJ) against r²SCAN+rVV10": {"on_each_member's_sign": {"agree": 3, "disagree": 0}, "on_each_pair's_order": {"agree": 3, "disagree": 0}, "mean_difference": 0.06, "mean_absolute_difference_as_percent_of_the_mean_size": 4.1, "mean_absolute_difference_in_changes_between_members_as_percent_of_their_mean_size": 8.4}, "ωB97M-V against r²SCAN+rVV10": {"on_each_member's_sign": {"agree": 3, "disagree": 0}, "on_each_pair's_order": {"agree": 3, "disagree": 0}, "mean_difference": -0.22, "mean_absolute_difference_as_percent_of_the_mean_size": 15.2, "mean_absolute_difference_in_changes_between_members_as_percent_of_their_mean_size": 23.7}}}, {"quantity": "the whole precursor's adsorption energy on the layer with one molecule missing, in eV", "methods_and_checks": ["Plane-wave PAW DFT on slabs in the DFT code. Learned potentials proposed the structures, r²SCAN+rVV10 converged them, and any other method is a single point on those. Energies have no zero-point terms. Each member has the fastest of its searched reactions, by transition-state theory at 250 °C and 10 Pa, so the sort can change along the series. A product can fall back until its by-product leaves, or until a further step uses it up, which is assumed to take a second. An H atom that splits off an arriving molecule on a metal is assumed not to return. The layer is one packing in a small periodic cell, on an ideal slab, and a missing molecule repeats in every cell. A real layer has a range of gaps, and boundaries and dirt, and can spread aside to make room. A co-reactant can also change it, as by hydrolysing a silane's remaining ligands. So these numbers don't say whether a real film grows. No barrier in a layer has been checked against a measurement. Forty cases on layers were searched again, from another seed and with twice the effort. In r²SCAN+rVV10, 76 bound states moved by 0.06 eV on average (5% of the binding), and three were lower by 0.2 to 0.9 eV. 126 reactions' tops moved by 0.15 eV (13% of their mean distance from the gas's level): 12 were lower by 0.2 to 1.3 eV, and 14 higher by 0.2 to 1.0. So the fastest rate at 250 °C moved over a hundredfold on 17 of 75 faces. Both searches share their potentials and their rules for sites, and can miss the same path. These are calculated steps on ideal slabs, and no forecast of whether or where a film grows, even where the methods agree. A rule that we built on such steps called 22 of 50 published cases of selective deposition rightly (44%), where always saying “no selectivity” gets 25."], "members": [{"member": "AcOH [acetic acid]", "r²SCAN+rVV10": -0.95, "rev-vdW-DF2": -0.88, "optB88-vdW": -1.21, "HSE06-D3(BJ)": -1.09, "ωB97M-V": -1.07}, {"member": "SiMe₂(NMe₂)₂ [bis(dimethylamino)dimethylsilane]", "r²SCAN+rVV10": -0.87, "rev-vdW-DF2": -0.81, "optB88-vdW": -1.12, "HSE06-D3(BJ)": -0.99, "ωB97M-V": -0.98}, {"member": "SiMe₃(NMe₂) [(dimethylamino)trimethylsilane]", "r²SCAN+rVV10": -0.85, "rev-vdW-DF2": -0.76, "optB88-vdW": -1.11, "HSE06-D3(BJ)": -0.95, "ωB97M-V": -0.99}], "agreement": {"margin": 0.1, "all methods": {"on_each_member's_sign": {"agree": 3, "disagree": 0}, "on_each_pair's_order": {"agree": 0, "disagree": 0, "too_close_to_tell": 3}}, "rev-vdW-DF2 against r²SCAN+rVV10": {"on_each_member's_sign": {"agree": 3, "disagree": 0}, "on_each_pair's_order": {"agree": 0, "disagree": 0, "too_close_to_tell": 3}, "mean_difference": 0.0733, "mean_absolute_difference_as_percent_of_the_mean_size": 8.2, "mean_absolute_difference_in_changes_between_members_as_percent_of_their_mean_size": null}, "optB88-vdW against r²SCAN+rVV10": {"on_each_member's_sign": {"agree": 3, "disagree": 0}, "on_each_pair's_order": {"agree": 0, "disagree": 0, "too_close_to_tell": 3}, "mean_difference": -0.257, "mean_absolute_difference_as_percent_of_the_mean_size": 28.8, "mean_absolute_difference_in_changes_between_members_as_percent_of_their_mean_size": null}, "HSE06-D3(BJ) against r²SCAN+rVV10": {"on_each_member's_sign": {"agree": 3, "disagree": 0}, "on_each_pair's_order": {"agree": 0, "disagree": 0, "too_close_to_tell": 3}, "mean_difference": -0.12, "mean_absolute_difference_as_percent_of_the_mean_size": 13.5, "mean_absolute_difference_in_changes_between_members_as_percent_of_their_mean_size": null}, "ωB97M-V against r²SCAN+rVV10": {"on_each_member's_sign": {"agree": 3, "disagree": 0}, "on_each_pair's_order": {"agree": 0, "disagree": 0, "too_close_to_tell": 3}, "mean_difference": -0.123, "mean_absolute_difference_as_percent_of_the_mean_size": 13.9, "mean_absolute_difference_in_changes_between_members_as_percent_of_their_mean_size": null}}}, {"quantity": "the energy of the fastest reaction's top on the layer with one molecule missing, from the reactants, in eV", "methods_and_checks": ["Plane-wave PAW DFT on slabs in the DFT code. Learned potentials proposed the structures, r²SCAN+rVV10 converged them, and any other method is a single point on those. Energies have no zero-point terms. Each member has the fastest of its searched reactions, by transition-state theory at 250 °C and 10 Pa, so the sort can change along the series. A product can fall back until its by-product leaves, or until a further step uses it up, which is assumed to take a second. An H atom that splits off an arriving molecule on a metal is assumed not to return. The layer is one packing in a small periodic cell, on an ideal slab, and a missing molecule repeats in every cell. A real layer has a range of gaps, and boundaries and dirt, and can spread aside to make room. A co-reactant can also change it, as by hydrolysing a silane's remaining ligands. So these numbers don't say whether a real film grows. No barrier in a layer has been checked against a measurement. Forty cases on layers were searched again, from another seed and with twice the effort. In r²SCAN+rVV10, 76 bound states moved by 0.06 eV on average (5% of the binding), and three were lower by 0.2 to 0.9 eV. 126 reactions' tops moved by 0.15 eV (13% of their mean distance from the gas's level): 12 were lower by 0.2 to 1.3 eV, and 14 higher by 0.2 to 1.0. So the fastest rate at 250 °C moved over a hundredfold on 17 of 75 faces. Both searches share their potentials and their rules for sites, and can miss the same path. These are calculated steps on ideal slabs, and no forecast of whether or where a film grows, even where the methods agree. A rule that we built on such steps called 22 of 50 published cases of selective deposition rightly (44%), where always saying “no selectivity” gets 25."], "members": [{"member": "AcOH [acetic acid]", "note": "O–H* + HfCp₂Cl₂ → O–Hf(C₅H₅)₂Cl* + HCl.", "r²SCAN+rVV10": 0.1, "rev-vdW-DF2": 0.18, "optB88-vdW": -0.16, "HSE06-D3(BJ)": 0.06, "ωB97M-V": 0.07}, {"member": "SiMe₂(NMe₂)₂ [bis(dimethylamino)dimethylsilane]", "note": "O–H* + HfCp₂Cl₂ → O–Hf(C₅H₅)₂Cl* + HCl.", "r²SCAN+rVV10": 0.34, "rev-vdW-DF2": 0.46, "optB88-vdW": 0.08, "HSE06-D3(BJ)": 0.21, "ωB97M-V": 0.17}, {"member": "SiMe₃(NMe₂) [(dimethylamino)trimethylsilane]", "note": "O–H* + HfCp₂Cl₂ → O–Hf(C₅H₅)₂Cl* + HCl.", "r²SCAN+rVV10": 0.69, "rev-vdW-DF2": 0.8, "optB88-vdW": 0.42, "HSE06-D3(BJ)": 0.68, "ωB97M-V": 0.57}], "agreement": {"margin": 0.1, "all methods": {"on_each_member's_sign": {"agree": 1, "disagree": 1, "too_close_to_tell": 1}, "on_each_pair's_order": {"agree": 2, "disagree": 0, "too_close_to_tell": 1}}, "rev-vdW-DF2 against r²SCAN+rVV10": {"on_each_member's_sign": {"agree": 2, "disagree": 0, "too_close_to_tell": 1}, "on_each_pair's_order": {"agree": 3, "disagree": 0}, "mean_difference": 0.103, "mean_absolute_difference_as_percent_of_the_mean_size": 27.4, "mean_absolute_difference_in_changes_between_members_as_percent_of_their_mean_size": 6.8}, "optB88-vdW against r²SCAN+rVV10": {"on_each_member's_sign": {"agree": 1, "disagree": 0, "too_close_to_tell": 2}, "on_each_pair's_order": {"agree": 3, "disagree": 0}, "mean_difference": -0.263, "mean_absolute_difference_as_percent_of_the_mean_size": 69.9, "mean_absolute_difference_in_changes_between_members_as_percent_of_their_mean_size": 1.7}, "HSE06-D3(BJ) against r²SCAN+rVV10": {"on_each_member's_sign": {"agree": 2, "disagree": 0, "too_close_to_tell": 1}, "on_each_pair's_order": {"agree": 3, "disagree": 0}, "mean_difference": -0.06, "mean_absolute_difference_as_percent_of_the_mean_size": 15.9, "mean_absolute_difference_in_changes_between_members_as_percent_of_their_mean_size": 20.3}, "ωB97M-V against r²SCAN+rVV10": {"on_each_member's_sign": {"agree": 2, "disagree": 0, "too_close_to_tell": 1}, "on_each_pair's_order": {"agree": 2, "disagree": 0, "too_close_to_tell": 1}, "mean_difference": -0.107, "mean_absolute_difference_as_percent_of_the_mean_size": 28.3, "mean_absolute_difference_in_changes_between_members_as_percent_of_their_mean_size": 23.7}}}]}